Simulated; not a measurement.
{"material": "Pnma SrZrO₃(001) on F-43m InAs(110)", "family": "junctions of semiconductors and insulators", "design": {"substrate": "InAs", "film": "SrZrO3", "fit": 1}, "method": "One abrupt interface between two stoichiometric slabs in vacuum, at 0 K, with the film strained to the substrate. Indices are on the axes of each space group's standard setting. Each crystal was relaxed beforehand in r²SCAN+rVV10 in VASP. The learned potential PET-MAD ranked its faces and endings, and with D3 chose the arrangement, and but for magnetic metals and some other magnets set the film's thinning and inner displacements and each slab's far face, which DFT holds as they are. r²SCAN+rVV10 in our DFT code (PAW, 480 eV, dipole correction) relaxed up to 6 Å on each side of the interface, and the same atoms of each slab alone, for up to three pairs of endings. The values are those of the pair with the highest work of separation less the cost of its two cuts, which is the potential's less what the bare slabs gain in DFT. Band edges are those of the unstrained bulk crystals in HSE06, plus any spin–orbit shift from r²SCAN in VASP, lined up by the atoms' potentials in each slab's middle, and followed to the interface along any field there.", "check_against_measurements": {"summary": "The valence offsets were compared with published measurements on 103 pairs, whatever face was measured, and the conduction offsets on 40, many of them derived from measured gaps. They were 0.91 and 0.93 eV off (root mean square). Half of the valence offsets were within 0.38 eV, but 19 missed by over 1 eV, and the worst by 3.9 eV. Sorted afterwards, those with a face that is said to be made neutral by a partly filled plane, or with a warning of a field, did no better than predicting no change, and those with a gap of over 6 eV were about 1.2 eV off. The work and the dipole are unchecked. About a fifth of the library was added after this comparison: most of its magnets, ordered alloys and semimetals, every crystal of over 24 atoms, and those with Pr, Nd or a noble gas.", "properties": {"valence offset": {"bar": "missed, with a mean error in a change of 0.92 eV, against a bar of 0.35 and 1.76 for predicting no change", "least_change_taken_as_resolved": "0.95 eV"}, "conduction offset": {"bar": "missed, with a mean error in a change of 0.70 eV, against a bar of 0.35 and 1.42 for predicting no change", "least_change_taken_as_resolved": "0.95 eV"}}}, "known_limit": "Our DFT code often warns that a k-mesh, which is shifted off Γ, lacks the crystal's symmetry. For 107 bulk crystals with that warning, the HSE06 gaps were within 0.1 eV of VASP's. Its effect on the slabs is untested.", "warnings": ["Nothing tests how far the two crystals would react in time, or whether this interface could be grown. Other faces, endings or oxygen contents can give very different values."], "caution": "Some of these results are doubtful; see the notes after them.", "substrate": {"formula": "InAs", "space_group": "F-43m", "lattice_lengths_A": [6.088, 6.088, 6.088], "face": "(110)", "cells_in_the_ending": 1, "outer_planes_before_relaxing": "InAs, InAs at 2.2 Å", "on_the_relaxed_bare_face": "each element's outermost atom lies at a depth of 0.0 Å for As and 0.7 Å for In", "hse06_gap_eV": 0.29, "r2scan_rvv10_gap_without_spin_orbit_coupling_eV": 0.12, "spin_orbit_coupling_included": true, "bare_ionisation_energy_eV": 5.13, "bare_electron_affinity_eV": 4.84}, "film": {"formula": "SrZrO3", "space_group": "Pnma", "lattice_lengths_A": [5.826, 8.203, 5.782], "face": "(001)", "cells_in_the_ending": 1, "outer_planes_before_relaxing": "O₂, O at 0.8 Å, Sr₂Zr₂ at 1.2 Å, O at 1.6 Å", "on_the_relaxed_bare_face": "each element's outermost atom lies at a depth of 0.0 Å for O, 0.8 Å for Sr and 1.1 Å for Zr", "note": "The lattice lengths are the unstrained crystal's, and the bare levels the strained film's.", "hse06_gap_eV": 5.3, "r2scan_rvv10_gap_without_spin_orbit_coupling_eV": 4.28, "spin_orbit_coupling_included": true, "bare_ionisation_energy_eV": 7.07, "bare_electron_affinity_eV": 1.76}, "fit": "1 cell of SrZrO₃(001) on 2 of InAs(110), with [100] along [001], in 52.4 Å² and 114 atoms; the film is strained by +5.0% and +4.5% in the plane and −3.5% along its normal", "values": {"valence_offset_eV": -3.57, "conduction_offset_eV": 1.44, "work_of_separation_J_per_m2": 1.2, "shortest_distance_across_A": 2.18, "interface_dipole_eV": -1.64, "alignment": "straddling (type I), with the lower conduction edge in InAs and the higher valence edge in InAs"}, "standard_errors": {}, "definitions": {"valence_offset_eV": "The film's valence edge less the substrate's.", "conduction_offset_eV": "The film's conduction edge less the substrate's.", "work_of_separation_J_per_m2": "The energy to part the interface into two relaxed slabs, with the film still strained.", "shortest_distance_across_A": "The shortest distance between an atom of the substrate and one of the film.", "interface_dipole_eV": "How far joining raises the film's levels against the substrate's, from where a common vacuum level puts them."}, "search": ["the learned potential PET-MAD, with D3's dispersion, relaxed 32 placings of 2 pairs of endings, and has a work of separation of 1.17 J/m² for this one", "InAs ends, before relaxing and in one cell of its face, in InAs, InAs at 2.2 Å", "SrZrO₃ ends, before relaxing and in one cell of its face, in O₂, O at 0.8 Å, Sr₂Zr₂ at 1.2 Å, O at 1.6 Å"], "other_endings": ["in the same DFT with SrZrO₃ ending in O, O at 0.4 Å, O at 1.2 Å, Sr₂Zr₂ at 1.7 Å (the cut goes through a plane of O₂, and leaves it partly filled, with O), which ranks 0.15 J/m² behind: valence offset −3.58 eV, conduction offset +1.43 eV, dipole −1.66 eV and work of separation 1.19 J/m², with a bare ionisation energy of 7.05 eV for SrZrO₃ and O–In nearest across (its joined cell's furthest atom, of O, moved 2.90 Å; less sure, for a rearranged joined cell and a rearranged bare slab)"], "bonding": "shortest distance across 2.18 Å (O–In, the film's atom first); contacts within 1.17 times their covalent radii and 0.7 Å of both atoms' shortest: O–In 3.8 per nm² at 2.18 Å, Sr–As 3.8 per nm² at 3.27 Å", "structure": {"cell_A": [[0.0, 6.088, 0.0], [-8.609, 0.0, 0.0], [0.0, 0.0, 56.0]], "symbols": "In As In As In As In As In As In As In As In As In As In As In As In As In As In As In As In As In As In As In As In As In As In As O O O Sr Zr Zr Sr O O O O O O Sr Zr Zr Sr O O O O O O Sr Zr Zr Sr O O O O O O Sr Zr Zr Sr O O O O O O Sr Zr Zr Sr O O O O O O Sr Zr Zr Sr O O O O O O Sr Zr Zr Sr O O O", "substrate_atoms": 44, "positions_from_the_learned_potential_A": [[-4.3, 0.43, 7.66], [-2.15, 1.72, 6.93], [-2.14, 3.03, 9.24], [-4.3, 4.55, 9.36], [-4.3, 0.02, 11.52], [-2.15, 1.55, 11.46], [-2.15, 3.04, 13.63], [-4.3, 4.57, 13.63], [-0.0, 6.09, 15.78], [-2.15, 1.52, 15.78], [-2.15, 3.04, 17.94], [-0.0, 4.57, 17.94], [-4.3, 0.0, 20.09], [-2.15, 1.52, 20.09], [-2.15, 3.04, 22.24], [-4.3, 4.57, 22.24], [-4.32, 0.02, 24.36], [-2.16, 1.53, 24.4], [-2.16, 3.01, 26.59], [-4.31, 4.53, 26.47], [-4.34, 0.15, 28.42], [-2.18, 1.68, 28.84], [-8.61, 0.43, 7.66], [-6.45, 1.72, 6.93], [-6.45, 3.03, 9.24], [-8.6, 4.55, 9.36], [-8.61, 0.02, 11.52], [-6.45, 1.55, 11.46], [-6.46, 3.04, 13.63], [0.0, 4.57, 13.63], [-4.3, 6.09, 15.78], [-6.46, 1.52, 15.78], [-6.46, 3.04, 17.94], [-4.3, 4.57, 17.94], [0.0, 0.0, 20.09], [-6.46, 1.52, 20.09], [-6.46, 3.04, 22.24], [0.0, 4.57, 22.24], [-0.0, 0.02, 24.36], [-6.46, 1.55, 24.42], [-6.46, 3.02, 26.62], [-0.01, 4.54, 26.48], [-0.03, 0.15, 28.42], [-6.48, 1.68, 28.87], [-0.32, 2.27, 49.07], [-4.42, 2.27, 49.07], [-6.68, 0.51, 48.15], [-2.37, 3.59, 48.23], [-4.53, 0.65, 48.04], [-0.22, 0.65, 48.04], [-6.68, 3.28, 48.27], [-2.37, 0.26, 47.92], [-0.03, 4.63, 47.17], [-4.71, 4.62, 47.17], [-0.06, 1.62, 46.34], [-4.69, 1.62, 46.34], [-2.37, 3.38, 45.71], [-6.68, 0.22, 45.45], [-4.51, 3.57, 45.42], [-0.24, 3.57, 45.42], [-2.37, 0.78, 45.26], [-6.68, 3.66, 45.11], [-0.53, 5.29, 44.24], [-4.22, 5.28, 44.23], [-0.53, 2.24, 43.75], [-4.21, 2.24, 43.76], [-6.68, 0.61, 42.95], [-2.37, 3.79, 42.68], [-4.52, 0.48, 42.6], [-0.22, 0.49, 42.6], [-6.68, 3.27, 42.52], [-2.37, 0.35, 42.25], [-8.52, 4.81, 41.45], [-4.84, 4.82, 41.44], [-8.53, 1.77, 40.96], [-4.84, 1.78, 40.97], [-2.37, 3.4, 40.16], [-6.67, 0.22, 39.89], [-4.53, 3.53, 39.81], [-0.22, 3.53, 39.81], [-2.37, 0.75, 39.74], [-6.68, 3.66, 39.47], [-0.53, 5.29, 38.66], [-4.22, 5.28, 38.66], [-0.53, 2.24, 38.18], [-4.21, 2.24, 38.18], [-6.68, 0.61, 37.37], [-2.37, 3.79, 37.1], [-4.52, 0.48, 37.02], [-0.22, 0.49, 37.02], [-6.68, 3.27, 36.95], [-2.37, 0.35, 36.67], [-8.52, 4.81, 35.87], [-4.84, 4.82, 35.86], [-8.6, 1.77, 35.34], [-4.75, 1.77, 35.34], [-2.36, 3.44, 34.47], [-6.69, 0.17, 34.41], [-4.55, 3.53, 34.18], [-0.21, 3.53, 34.18], [-2.4, 0.68, 34.26], [-6.67, 3.66, 33.96], [-0.33, 5.45, 33.25], [-4.4, 5.45, 33.23], [-0.31, 2.58, 32.33], [-4.39, 2.57, 32.34], [-6.66, 0.48, 31.96], [-2.38, 3.94, 31.21], [-4.59, 0.56, 31.66], [-0.28, 0.57, 31.66], [-6.69, 3.88, 31.28], [-2.35, 0.47, 31.78], [-0.12, 5.16, 30.33], [-4.5, 5.16, 30.32]], "relaxed_positions_A": [[-4.3, 0.43, 7.66], [-2.15, 1.72, 6.93], [-2.14, 3.03, 9.24], [-4.3, 4.55, 9.36], [-4.3, 0.02, 11.52], [-2.15, 1.55, 11.46], [-2.15, 3.04, 13.63], [-4.3, 4.57, 13.63], [0.0, 6.09, 15.78], [-2.15, 1.52, 15.78], [-2.15, 3.04, 17.94], [0.0, 4.57, 17.94], [-4.3, 0.0, 20.09], [-2.15, 1.52, 20.09], [-2.15, 3.04, 22.24], [-4.3, 4.57, 22.24], [-4.32, 0.02, 24.36], [-2.16, 1.54, 24.4], [-2.16, 3.01, 26.6], [-4.31, 4.54, 26.48], [-4.35, 0.15, 28.43], [-2.18, 1.68, 28.85], [-8.61, 0.43, 7.66], [-6.45, 1.72, 6.93], [-6.45, 3.03, 9.24], [-8.6, 4.55, 9.36], [-8.61, 0.02, 11.52], [-6.45, 1.55, 11.46], [-6.46, 3.04, 13.63], [0.0, 4.57, 13.63], [-4.3, 6.09, 15.78], [-6.46, 1.52, 15.78], [-6.46, 3.04, 17.94], [-4.3, 4.57, 17.94], [0.0, 0.0, 20.09], [-6.46, 1.52, 20.09], [-6.46, 3.04, 22.24], [0.0, 4.57, 22.24], [-0.0, 0.02, 24.36], [-6.46, 1.55, 24.42], [-6.46, 3.02, 26.62], [-0.01, 4.54, 26.48], [-0.03, 0.15, 28.43], [-6.49, 1.68, 28.88], [-0.31, 2.26, 49.08], [-4.41, 2.26, 49.08], [-6.67, 0.51, 48.16], [-2.37, 3.58, 48.24], [-4.52, 0.64, 48.06], [-0.22, 0.65, 48.05], [-6.67, 3.27, 48.29], [-2.36, 0.25, 47.93], [-0.03, 4.62, 47.18], [-4.7, 4.61, 47.18], [-0.05, 1.61, 46.35], [-4.69, 1.61, 46.35], [-2.37, 3.37, 45.73], [-6.67, 0.21, 45.46], [-4.5, 3.56, 45.43], [-0.23, 3.56, 45.43], [-2.37, 0.77, 45.27], [-6.67, 3.65, 45.12], [-0.52, 5.28, 44.25], [-4.21, 5.27, 44.24], [-0.52, 2.23, 43.76], [-4.21, 2.23, 43.77], [-6.67, 0.6, 42.96], [-2.37, 3.78, 42.69], [-4.52, 0.47, 42.61], [-0.21, 0.48, 42.61], [-6.67, 3.26, 42.54], [-2.37, 0.34, 42.26], [-8.52, 4.8, 41.46], [-4.83, 4.81, 41.45], [-8.52, 1.76, 40.98], [-4.83, 1.77, 40.98], [-2.37, 3.39, 40.17], [-6.67, 0.22, 39.9], [-4.52, 3.52, 39.82], [-0.21, 3.52, 39.82], [-2.37, 0.74, 39.75], [-6.67, 3.65, 39.48], [-0.52, 5.28, 38.67], [-4.21, 5.27, 38.67], [-0.52, 2.23, 38.19], [-4.21, 2.23, 38.19], [-6.67, 0.6, 37.38], [-2.37, 3.78, 37.11], [-4.52, 0.47, 37.04], [-0.21, 0.48, 37.04], [-6.67, 3.26, 36.96], [-2.37, 0.34, 36.69], [-8.52, 4.8, 35.88], [-4.83, 4.81, 35.88], [-8.59, 1.76, 35.36], [-4.75, 1.76, 35.36], [-2.36, 3.44, 34.48], [-6.68, 0.15, 34.42], [-4.55, 3.52, 34.19], [-0.2, 3.52, 34.2], [-2.39, 0.66, 34.27], [-6.67, 3.65, 33.98], [-0.33, 5.44, 33.26], [-4.4, 5.44, 33.25], [-0.3, 2.59, 32.34], [-4.4, 2.57, 32.34], [-6.66, 0.48, 31.97], [-2.37, 3.93, 31.21], [-4.57, 0.56, 31.68], [-0.26, 0.56, 31.68], [-6.69, 3.87, 31.3], [-2.35, 0.49, 31.8], [-0.13, 5.17, 30.33], [-4.5, 5.17, 30.33]], "largest_force_eV_per_A": 0.03}, "notes_on_the_results": {"warnings": ["r²SCAN all but closes InAs's gap, so its edges are less sure.", "In the slab of SrZrO₃, the elements' potentials have shifted from the bulk's by amounts that differ by 0.44 eV, and their mean places its edges."]}, "run_times": ["structure search with the learned potential PET-MAD and D3 (114 atoms): 297 s on 16 vCPUs (AMD EPYC).", "r²SCAN+rVV10 potentials and edges of a bulk crystal in our DFT code, 2 runs (2 to 20 atoms): 4 to 7 s each on 16 vCPUs (AMD EPYC).", "HSE06 band edges of a bulk crystal in our DFT code (2 atoms): 6 s on 16 vCPUs (AMD EPYC).", "HSE06 band edges of a bulk crystal in our DFT code (20 atoms): 8 s on 60 vCPUs (AMD EPYC).", "r²SCAN+rVV10 relaxation of a slab in our DFT code, 5 runs (44 to 114 atoms): 43 to 210 s each on 16 vCPUs (AMD EPYC).", "r²SCAN+rVV10 single point of a slab in our DFT code, 5 runs (44 to 114 atoms): 73 to 392 s each on 16 vCPUs (AMD EPYC, Intel Xeon)."]}